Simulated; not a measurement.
{"property": "how strain changes a point defect's energies", "host": "polar Hf0.5Zr0.5O2 with its cations ordered", "formula": "HfZrO4", "defect": "F on a site of O paired with La on a site of Hf", "symbol": "F_O–La_Hf", "method": "Plane-wave PAW DFT, in a supercell of 144 sites with one k-point away from Γ, Gaussian smearing of 0.01 eV and no symmetry, at 0 K and without vibrations, dispersion or spin–orbit coupling. Each charge starts from its own lowest site, structure and spin, which a search of many sites, rebonded shapes and random moves had found in r²SCAN and HSE06, without strain and with an older build. HSE06 relaxed the atoms to 0.005 eV/Å without strain, and to 0.01 at each strain of the series. DD-r²SCAN and r²SCAN each moved the atoms again, without strain. Each method has its own lattice and elastic constants, and its cutoff's middle is 510 eV in HSE06, 570 eV in DD-r²SCAN and 570 eV in r²SCAN. DD-r²SCAN is a dielectric-dependent global hybrid on r²SCAN, whose 20.5% of exact exchange is the inverse of r²SCAN's optical permittivity. Each relaxed cell was searched for lower electronic states, with an open shell's net spin held. A strained one starts from the unstrained structure and magnetic order, so another form may come lower under strain. Dipoles come from the stress less the perfect supercell's, averaged over the defect's own symmetry. Charged formation energies have Kumagai and Oba's correction, with r²SCAN's static permittivity and its slope in the strain. Their dipoles take the band edge's own slope, in place of the program's estimated offset.", "known_error": "Against measurements, and as a share of their mean size, HSE06 missed the volumes of 12 dopants in Si, Ge, GaAs and diamond by 20% on average, the pressure shifts of 16 levels in Si, Ge, GaAs and InP by 19%, and the traceless dipoles of 6 defects in Si and diamond by 26%, with every clear sign right. Most of those levels' shifts are largely the band's own. No other host was checked, and so no oxide or nitride.", "definitions": "Strain and stress are positive in tension. The conventional cell's a lies along x and its b in the plane of x and y, and tensors are listed as xx, yy, zz, yz, xz and xy. The elastic dipole is minus the formation energy's slope in the strain, with the atoms' chemical potentials fixed. The relaxation volume is that energy's slope in the pressure, where 1 Å³ is 6.24 meV/GPa. It's the crystal's change of volume at a fixed number of sites. An atom's listed neighbours are only its nearest, and may leave out bonds that are over about a tenth longer. A charged defect's values depend on where its electrons go, and have the Fermi level tied to the valence band's top unless they name the conduction band. Where a strain splits either edge, dipoles and slopes take its mean, while the series takes the highest valence state and the lowest conduction one. Under biaxial strain the crystal is a film on the named plane with a free face, and under uniaxial stress a bar along the named direction with free sides, both by linear elasticity. The values hold only for the printed form and its copies under the host's symmetry. Any form on an unlike site or along an unlike bond wasn't strained, though it can lie close in energy and have slopes of the other sign.", "notes": ["By the search it can also take the charge +1 and +2, at which it wasn't strained.", "All the methods share a supercell and k-point that needn't have the host's symmetry. Where an unpaired electron has nearly equal orbitals to choose from, that can pick one or turn the dipole."], "host_crystal": {"space_group": "Pc", "a_b_c_Å": {"HSE06": [5.256, 5.046, 5.072], "DD-r²SCAN": [5.242, 5.034, 5.059], "r²SCAN": [5.265, 5.051, 5.078]}, "β_in_HSE06_degrees": 90.2, "volume_per_atom_Å3": {"HSE06": 11.21, "DD-r²SCAN": 11.13, "r²SCAN": 11.25}, "bulk_modulus_GPa": {"HSE06": 215, "DD-r²SCAN": 227, "r²SCAN": 214}, "elastic_constants_in_HSE06_GPa": {"C11": 370, "C12": 141, "C13": 105, "C22": 415, "C23": 132, "C25": 3, "C33": 406, "C35": 3, "C44": 95, "C46": -2, "C55": 88, "C66": 130}, "band_gap_eV": {"HSE06": 5.63, "DD-r²SCAN": 6.36, "r²SCAN": 4.47}, "gap_under_pressure_meV_per_GPa": {"HSE06": 10.9, "DD-r²SCAN": 13.5, "r²SCAN": 13.0}, "dipole_to_add_per_unit_charge_for_the_conduction_band_in_HSE06_eV": [-0.3, 3.6, 4.3, 0.0, 0.6, 0.0]}, "states": [{"charge": 0, "net_spin_μB": 0, "structure_in_HSE06": {"point_group_within_0.1_Å": "1", "in_words": "One La has 6 O at 2.21 to 2.44 Å, 1 F at 2.44 Å and 1 O at 2.94 Å, and lies 0.17 Å from a site of Hf, which in the perfect crystal has 7 neighbours at a mean 2.15 Å. One F has 1 Hf at 2.10 Å, 1 Zr at 2.25 Å and 1 La at 2.44 Å, and lies 0.19 Å from a site of O, which in the perfect crystal has 3 neighbours at a mean 2.11 Å.", "nearest_atoms_Å": ["La -1.02 -0.52 0.41", "F 1.02 0.52 -0.43", "Hf 1.85 2.27 0.40", "O -1.81 1.34 -0.48", "O -2.39 -1.73 1.74", "Zr 1.47 -0.66 -2.29", "O -0.25 0.48 2.41", "O -2.59 -1.72 -0.97", "O 0.29 -1.99 -0.98", "O 0.43 -1.99 1.71", "O -2.89 1.03 2.06"]}, "Bader_charges_and_volumes_in_HSE06": "La +2.20 e and 16.0 Å³; F -0.82 e and 11.3 Å³; the perfect host's Hf +2.78 e and 9.7 Å³; the perfect host's O -1.38 e and 11.9 Å³; the perfect host's Zr +2.74 e and 9.8 Å³", "elastic_dipole_eV": {"HSE06": [15.9, 20.6, 19.6, -0.7, 0.7, 1.6], "DD-r²SCAN": [17.0, 21.5, 20.1, -0.8, 0.8, 1.4], "r²SCAN": [16.2, 20.5, 19.5, -0.7, 0.7, 1.3]}, "relaxation_volume_Å3": {"HSE06": 13.7, "DD-r²SCAN": 13.7, "r²SCAN": 13.9}, "slopes_of_the_formation_energy": {"meV_per_%_of_biaxial_strain": {"(0 0 1)": {"HSE06": -251, "DD-r²SCAN": -264, "r²SCAN": -250}}, "meV_per_%_of_strain_under_uniaxial_stress": {"[1 0 0]": {"HSE06": -67, "DD-r²SCAN": -71, "r²SCAN": -67}}}}, {"charge": -1, "net_spin_μB": 1, "structure_in_HSE06": {"point_group_within_0.04_Å": "1", "in_words": "One La has 6 O at 2.21 to 2.46 Å, 1 F at 2.44 Å and 1 O at 2.81 Å, and lies 0.16 Å from a site of Hf, which in the perfect crystal has 7 neighbours at a mean 2.15 Å. One F has 2 Zr at 2.16 to 2.18 Å and 1 La at 2.44 Å, and lies 0.36 Å from a site of O, which in the perfect crystal has 3 neighbours at a mean 2.10 Å. The host's other largest moves are O by 0.32 Å and O by 0.30 Å. The largest moments, in μB, are 0.44 on Zr.", "nearest_atoms_Å": ["La -0.33 -0.46 -1.08", "F 0.35 0.47 1.07", "Zr -0.73 2.27 1.56", "Zr 2.19 -0.59 1.53", "O -1.20 1.36 -2.00", "O -1.69 -1.70 0.29", "O 1.64 0.55 -1.90", "O -1.92 -1.66 -2.42", "O 0.94 -2.02 -2.41", "O 1.12 -1.90 0.28", "O -2.18 0.97 0.49"]}, "Bader_charges_and_volumes_in_HSE06": "La +2.20 e and 16.0 Å³; F -0.82 e and 11.1 Å³", "elastic_dipole_eV": {"HSE06": [15.8, 25.9, 25.3, -1.8, 2.5, -1.1], "DD-r²SCAN": [17.2, 27.5, 26.8, -1.9, 2.7, -1.3], "r²SCAN": [16.4, 25.6, 25.5, -1.7, 2.3, -1.2]}, "relaxation_volume_Å3": {"HSE06": 16.3, "DD-r²SCAN": 16.6, "r²SCAN": 16.6}, "relaxation_volume_with_the_Fermi_level_at_the_conduction_band_Å3": {"HSE06": 14.5, "DD-r²SCAN": 14.5, "r²SCAN": 14.5}, "slopes_of_the_formation_energy": {"meV_per_%_of_biaxial_strain": {"(0 0 1)": {"HSE06": -269, "DD-r²SCAN": -285, "r²SCAN": -266}}, "meV_per_%_of_strain_under_uniaxial_stress": {"[1 0 0]": {"HSE06": -42, "DD-r²SCAN": -43, "r²SCAN": -43}}}}, {"charge": -2, "net_spin_μB": 0, "structure_in_HSE06": {"point_group_within_0.1_Å": "1", "in_words": "One La has 7 O at 2.22 to 2.58 Å and 1 F at 2.46 Å, and lies 0.18 Å from a site of Hf, which in the perfect crystal has 7 neighbours at a mean 2.15 Å. One F has 2 Zr at 2.17 to 2.18 Å, 1 La at 2.46 Å and 2 O at 2.56 to 2.58 Å, and lies 0.40 Å from a site of O, which in the perfect crystal has 3 neighbours at a mean 2.10 Å. The host's other largest moves are O by 0.53 Å, O by 0.36 Å and Zr by 0.35 Å.", "nearest_atoms_Å": ["La -0.34 -0.45 -1.09", "F 0.35 0.47 1.08", "Zr 2.20 -0.60 1.50", "Zr -0.85 2.21 1.58", "O -1.24 1.29 -2.12", "O -1.68 -1.72 0.28", "O 1.64 0.53 -1.93", "O -1.92 -1.67 -2.44", "O 0.95 -2.04 -2.44", "O 1.13 -1.91 0.25", "O -2.06 0.88 0.30", "O 1.58 0.39 3.35"]}, "Bader_charges_and_volumes_in_HSE06": "La +2.20 e and 15.9 Å³; F -0.83 e and 11.1 Å³", "elastic_dipole_eV": {"HSE06": [17.0, 27.0, 31.4, -3.7, 1.0, -2.4], "DD-r²SCAN": [18.1, 26.7, 33.4, -5.4, 0.8, -3.9], "r²SCAN": [16.9, 26.1, 32.1, -4.1, 0.7, -3.0]}, "relaxation_volume_Å3": {"HSE06": 18.4, "DD-r²SCAN": 18.3, "r²SCAN": 18.6}, "relaxation_volume_with_the_Fermi_level_at_the_conduction_band_Å3": {"HSE06": 14.9, "DD-r²SCAN": 14.0, "r²SCAN": 14.4}, "slopes_of_the_formation_energy": {"meV_per_%_of_biaxial_strain": {"(0 0 1)": {"HSE06": -256, "DD-r²SCAN": -247, "r²SCAN": -236}}, "meV_per_%_of_strain_under_uniaxial_stress": {"[1 0 0]": {"HSE06": -40, "DD-r²SCAN": -42, "r²SCAN": -35}}}}], "levels": [{"transition": "(0/-1)", "notes": ["These charges' lowest forms are different centres, on unlike sites, along unlike axes or with their parts exchanged. So this level and its shifts hold only if the defect can move from one to the other."], "above_the_valence_band_eV": {"HSE06": 5.28, "DD-r²SCAN": 5.7, "r²SCAN": 4.43}, "growth_of_its_distance_from_the_valence_band_meV_per_GPa": {"HSE06": 16, "DD-r²SCAN": 18, "r²SCAN": 17}, "growth_of_its_distance_from_the_conduction_band_meV_per_GPa": {"HSE06": -5, "DD-r²SCAN": -5, "r²SCAN": -4}}, {"transition": "(-1/-2)", "above_the_valence_band_eV": {"HSE06": 5.29, "DD-r²SCAN": 5.77, "r²SCAN": 4.45}, "growth_of_its_distance_from_the_valence_band_meV_per_GPa": {"HSE06": 13, "DD-r²SCAN": 11, "r²SCAN": 12}, "growth_of_its_distance_from_the_conduction_band_meV_per_GPa": {"HSE06": -2, "DD-r²SCAN": 3, "r²SCAN": 1}}], "agreement_of_the_methods": "Each of the defect's volumes and slopes has 3 methods. Of the 14 that aren't close to zero, they agree on every sign, and their range is a median 6% of the largest size. They agree on the order of the charges' volumes.", "series_in_HSE06": {"hydrostatic_pressure": {"volume_change_%": [-1.5, 0.0, 1.5], "pressure_GPa": [3.38, 0.0, -3.06], "band_gap_eV": [5.668, 5.627, 5.598], "charge_0": {"change_in_formation_energy_meV": [280, 0, -274], "mean_distance_from_La_to_its_6_nearest_O_Å": [2.339, 2.35, 2.361], "mean_distance_from_F_to_its_1_nearest_Hf_Å": [2.09, 2.1, 2.11]}, "charge_-1": {"change_in_formation_energy_meV": [336, 0, -319], "mean_distance_from_La_to_its_6_nearest_O_Å": [2.343, 2.355, 2.368], "mean_distance_from_F_to_its_2_nearest_Zr_Å": [2.157, 2.168, 2.179]}, "charge_-2": {"change_in_formation_energy_meV": [380, 0, -362], "mean_distance_from_La_to_its_6_nearest_O_Å": [2.353, 2.365, 2.377], "mean_distance_from_F_to_its_2_nearest_Zr_Å": [2.157, 2.175, 2.192]}, "(0/-1)_between_different_centres_above_the_valence_band_eV": [5.335, 5.279, 5.233], "(-1/-2)_above_the_valence_band_eV": [5.338, 5.294, 5.251]}, "biaxial_strain_on_(0 0 1)": {"strain_%": [-2.0, -1.0, 0.0, 1.0, 2.0], "stress_GPa": [-10.21, -4.89, 0.0, 4.36, 8.01], "volume_change_per_unit_strain": 1.42, "band_gap_eV": [5.648, 5.638, 5.627, 5.625, 5.643], "rise_of_the_valence_top_beyond_its_mean_slope_meV": [0, -1, 0, -4, -19], "charge_0": {"change_in_formation_energy_meV": [506, 253, 0, -246, -477], "mean_distance_from_La_to_its_6_nearest_O_Å": [2.332, 2.341, 2.35, 2.36, 2.371], "mean_distance_from_F_to_its_1_nearest_Hf_Å": [2.079, 2.09, 2.1, 2.111, 2.121]}, "charge_-1": {"change_in_formation_energy_meV": [520, 267, 0, -265, -512], "mean_distance_from_La_to_its_6_nearest_O_Å": [2.333, 2.344, 2.355, 2.368, 2.382], "mean_distance_from_F_to_its_2_nearest_Zr_Å": [2.134, 2.151, 2.168, 2.187, 2.207]}, "charge_-2": {"change_in_formation_energy_meV": [427, 238, 0, -269, -523], "mean_distance_from_La_to_its_6_nearest_O_Å": [2.344, 2.354, 2.365, 2.376, 2.388], "mean_distance_from_F_to_its_2_nearest_Zr_Å": [2.125, 2.145, 2.175, 2.205, 2.232]}, "(0/-1)_between_different_centres_above_the_valence_band_eV": [5.294, 5.293, 5.279, 5.26, 5.244], "(-1/-2)_above_the_valence_band_eV": [5.201, 5.265, 5.294, 5.29, 5.284], "notes": ["At -2% and -1%, the two levels of the charge -1 are in reverse order, so these forms give it no stable range there, though another of its centres might."]}, "uniaxial_stress_along_[1 0 0]": {"strain_%": [-1.0, 0.0, 1.0], "stress_GPa": [-3.24, 0.0, 2.98], "volume_change_per_unit_strain": 0.55, "band_gap_eV": [5.607, 5.627, 5.648], "charge_0": {"change_in_formation_energy_meV": [68, 0, -66], "mean_distance_from_La_to_its_6_nearest_O_Å": [2.347, 2.35, 2.353], "mean_distance_from_F_to_its_1_nearest_Hf_Å": [2.101, 2.1, 2.098]}, "charge_-1": {"change_in_formation_energy_meV": [43, 0, -41], "mean_distance_from_La_to_its_6_nearest_O_Å": [2.351, 2.355, 2.36], "mean_distance_from_F_to_its_2_nearest_Zr_Å": [2.161, 2.168, 2.175]}, "charge_-2": {"change_in_formation_energy_meV": [38, 0, -40], "mean_distance_from_La_to_its_6_nearest_O_Å": [2.36, 2.365, 2.37], "mean_distance_from_F_to_its_2_nearest_Zr_Å": [2.168, 2.175, 2.183]}, "(0/-1)_between_different_centres_above_the_valence_band_eV": [5.253, 5.279, 5.303], "(-1/-2)_above_the_valence_band_eV": [5.289, 5.294, 5.295], "notes": ["At +1%, the two levels of the charge -1 are in reverse order, so these forms give it no stable range there, though another of its centres might."]}}, "run_times": ["HSE06 relaxation and search for lower states of the perfect supercell, in the DFT code (144 atoms): 38 s on one H100.", "HSE06 relaxation and search for lower states, in the DFT code, 3 runs (144 atoms): 41 to 60 s each on one H100.", "HSE06 relaxations and searches for lower states under strain of the perfect supercell, in the DFT code, 2 runs (144 atoms): 71 to 140 s each on one H200.", "HSE06 relaxations and searches for lower states under strain of the perfect supercell, in the DFT code (144 atoms): 72 s on one H100.", "HSE06 relaxations and searches for lower states under strain, in the DFT code, 3 runs (144 atoms): 259 to 378 s each on one H100.", "DD-r²SCAN relaxation and search for lower states of the perfect supercell, in the DFT code (144 atoms): 51 s on one H100.", "DD-r²SCAN relaxation and search for lower states, in the DFT code, 3 runs (144 atoms): 51 to 87 s each on one H100.", "r²SCAN relaxation and search for lower states of the perfect supercell, in the DFT code (144 atoms): 185 s on 8 vCPUs (AMD EPYC).", "r²SCAN relaxation and search for lower states, in the DFT code, 3 runs (144 atoms): 311 to 710 s each on 8 vCPUs (AMD EPYC 9755)."]}